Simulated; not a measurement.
{"material": "amorphous Si₂₀Te₇₀.₄Se₉.₆", "family": "chalcogenide glasses", "design": {"Ge": 0, "As": 0, "Sb": 0, "Si": 20, "Ga": 0, "chalcogens": {"Te": 88, "Se": 12}}, "nominal_atomic_percent": {"Si": 20, "Te": 70.4, "Se": 9.6}, "method": "One small cell of this glass, which a learned potential quenched from the melt. r²SCAN-D3 in the DFT code relaxed the atoms without spin, in a cell whose volume the potential had set, and HSE06 was run on the result. A gap lies between a cell's highest filled and lowest empty levels at Γ. The gap without tail states leaves about four orbitals per hundred atoms out of each band. The formation energy is from the elements' crystals, with no correction. The quench is many orders of magnitude faster than any real melt's, and the glass has no hydrogen or pores, so a deposited film may be denser or lighter. This composition may crystallise or unmix when it is really melted. In tests r²SCAN-D3 lowered the potential's resting cells by 20 to 75 meV/atom, so the potential's structures are approximate.", "check_against_measurements": "None of these values has been checked against measurements.", "atoms_in_the_cell": {"Se": 7, "Si": 16, "Te": 55}, "shows_crystalline_order": false, "formation_energy_ev_per_atom": -0.003, "r2scan_gap_ev": 0.769, "r2scan_gap_without_tail_states_ev": 1.344, "hse06_gap_ev": 1.162, "hse06_gap_without_tail_states_ev": 1.782, "relaxation": {"converged": true, "steps": 32, "energy_change_ev": -3.712, "largest_force_left_ev_per_angstrom": 0.053}, "structure_from_the_learned_potential": {"cubic_cell_side_angstrom": 14.16, "positions_angstrom": {"Se": [[9.002, 13.087, 12.089], [1.63, 13.869, 1.037], [1.445, 12.556, 8.041], [2.883, 1.669, 8.282], [10.056, 5.372, 3.887], [0.981, 0.161, 11.487], [13.11, 4.644, 5.546]], "Si": [[0.366, 12.637, 10.058], [14.05, 3.775, 7.421], [11.898, 6.591, 8.317], [0.597, 10.79, 13.178], [13.042, 7.754, 11.797], [11.616, 5.476, 2.203], [7.842, 0.676, 11.132], [13.16, 6.796, 6.347], [6.548, 6.696, 9.794], [11.151, 13.865, 11.748], [1.259, 0.501, 7.196], [8.755, 3.722, 2.988], [6.031, 9.387, 12.35], [4.222, 10.438, 0.702], [6.207, 4.256, 11.912], [0.42, 13.143, 13.388]], "Te": [[7.274, 2.265, 13.039], [12.159, 12.27, 5.877], [1.409, 7.41, 6.847], [4.939, 11.646, 12.754], [5.711, 0.049, 1.639], [4.708, 11.703, 2.826], [12.193, 13.614, 14.038], [4.189, 4.723, 13.391], [10.694, 10.608, 2.192], [13.154, 1.45, 7.697], [2.386, 4.056, 7.409], [5.595, 8.339, 0.474], [1.976, 4.523, 11.708], [11.915, 8.675, 9.672], [10.032, 1.951, 1.755], [7.66, 2.624, 5.019], [12.506, 9.647, 13.403], [4.071, 9.18, 4.286], [1.282, 0.318, 4.66], [9.241, 1.837, 9.389], [7.961, 7.704, 7.951], [8.611, 10.752, 3.988], [5.688, 4.327, 9.428], [7.865, 6.234, 11.91], [13.252, 4.864, 9.554], [8.614, 11.732, 8.24], [12.672, 12.323, 3.11], [4.743, 8.351, 10.382], [11.993, 12.491, 9.77], [1.372, 7.272, 11.678], [10.391, 10.019, 6.87], [5.772, 13.86, 10.11], [2.567, 4.276, 3.61], [1.29, 4.234, 1.228], [12.179, 8.367, 4.642], [13.58, 7.007, 2.612], [10.247, 6.588, 0.404], [6.519, 0.828, 7.673], [6.328, 10.821, 6.966], [11.868, 5.644, 12.522], [6.034, 4.76, 5.745], [11.209, 2.168, 11.329], [8.393, 13.544, 3.909], [9.652, 5.521, 7.945], [6.801, 4.45, 1.532], [3.69, 0.735, 14.051], [6.139, 6.338, 3.477], [1.816, 9.712, 0.937], [5.135, 13.183, 6.033], [12.61, 3.213, 1.723], [1.647, 9.771, 5.353], [8.47, 9.404, 11.984], [1.403, 10.431, 10.831], [3.601, 1.738, 4.168], [10.275, 0.201, 5.772]]}}, "structure_relaxed_by_dft": {"cubic_cell_side_angstrom": 14.16, "positions_angstrom": {"Se": [[9.044, 13.229, 12.177], [1.526, 0.195, 0.995], [1.51, 12.611, 8.035], [2.984, 1.805, 8.064], [10.066, 5.43, 3.83], [1.096, 0.204, 11.508], [12.76, 4.569, 5.798]], "Si": [[0.48, 12.682, 10.074], [13.919, 3.792, 7.575], [11.728, 6.644, 8.475], [0.842, 10.864, 13.177], [13.153, 7.898, 11.82], [11.631, 5.499, 2.149], [8.013, 0.848, 11.112], [13.05, 6.719, 6.584], [6.486, 6.403, 9.669], [11.236, 13.836, 11.826], [1.356, 0.567, 7.125], [8.575, 3.862, 3.034], [6.221, 9.391, 11.862], [4.655, 10.376, 0.37], [5.939, 4.115, 11.764], [0.544, 13.224, 13.442]], "Te": [[6.843, 2.064, 12.99], [12.606, 12.417, 5.52], [1.256, 7.377, 7.337], [5.257, 11.674, 12.446], [5.68, 14.051, 1.941], [5.198, 11.434, 2.639], [12.261, 13.505, 14.107], [3.897, 4.651, 13.201], [9.924, 10.126, 2.816], [13.308, 1.418, 8.011], [2.24, 4.286, 7.429], [6.017, 8.274, 14.122], [1.69, 4.537, 11.555], [11.913, 8.783, 9.742], [9.631, 1.955, 1.768], [7.506, 3.054, 5.189], [12.725, 9.788, 13.46], [4.52, 8.838, 5.478], [1.41, 0.249, 4.624], [9.545, 2.269, 9.737], [7.645, 7.411, 7.718], [8.351, 10.97, 4.859], [5.594, 4.063, 9.272], [7.767, 5.911, 11.793], [12.823, 4.698, 9.666], [8.455, 11.247, 9.257], [12.187, 11.841, 2.941], [4.787, 8.254, 10.054], [12.111, 12.515, 9.838], [1.393, 7.316, 11.196], [10.007, 10.417, 7.174], [6.047, 0.191, 9.711], [1.775, 4.389, 3.919], [1.004, 4.484, 1.226], [12.275, 8.322, 4.859], [13.674, 6.882, 2.806], [10.304, 6.685, 0.371], [7.453, 13.983, 7.307], [4.976, 10.729, 7.397], [12.108, 5.785, 12.688], [5.274, 4.735, 4.961], [11.324, 2.148, 11.829], [9.144, 14.07, 3.67], [9.626, 5.568, 7.549], [6.867, 4.818, 1.438], [3.895, 0.514, 14.125], [6.26, 6.729, 3.354], [2.215, 9.641, 0.701], [5.169, 13.156, 6.0], [12.642, 3.233, 1.555], [1.804, 8.875, 5.033], [8.655, 9.276, 11.253], [1.638, 10.552, 10.813], [3.362, 2.138, 3.994], [10.896, 0.555, 5.671]]}}, "run_times": ["a learned potential's quench at 0.5 K/ps in LAMMPS, 4 melts to a run, 4 runs (399 to 401 atoms): 4,452 to 5,211 s each on 4 vCPUs (AMD EPYC).", "a learned potential's quench of 6 small cells in LAMMPS (81 atoms): 206 s on 4 vCPUs (AMD EPYC).", "r²SCAN-D3 relaxation, 6 runs (78 to 81 atoms): 217 to 892 s each on 16 vCPUs (AMD EPYC, Intel Xeon).", "r²SCAN-D3 single point, 6 runs (78 to 81 atoms): 12 to 25 s each on 16 vCPUs (AMD EPYC, Intel Xeon).", "HSE06 single point, 6 runs (78 to 81 atoms): 24 to 75 s each on 16 vCPUs (AMD EPYC, Intel Xeon)."]}